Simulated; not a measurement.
{"material": "Cmcm ScSi(111) on P-3m1 ZrS₂(0001)", "family": "metals on semiconductors and insulators", "design": {"substrate": "ZrS2", "film": "ScSi", "fit": 1}, "method": "One abrupt interface between two stoichiometric slabs in vacuum, at 0 K, with the film strained to the substrate. Indices are on the axes of each space group's standard setting. Each crystal was relaxed beforehand in r²SCAN+rVV10 in VASP. The learned potential PET-MAD ranked its faces and endings, and with D3 chose the arrangement, and but for magnetic metals and some other magnets set the film's thinning and inner displacements and each slab's far face, which DFT holds as they are. r²SCAN+rVV10 in our DFT code (PAW, 480 eV, dipole correction) relaxed up to 6 Å on each side of the interface, and the same atoms of each slab alone, for up to three pairs of endings. The values are those of the pair with the highest work of separation less the cost of its two cuts, which is the potential's less what the bare slabs gain in DFT. Band edges are those of the unstrained bulk crystals in HSE06, plus any spin–orbit shift from r²SCAN in VASP, lined up by the atoms' potentials in each slab's middle, and followed to the interface along any field there.", "check_against_measurements": {"summary": "The barriers were compared with published measurements on 249 pairs, whatever face was measured and with a pair's two barriers related by its measured gap, and were 0.45 eV off for electrons and 0.53 for holes (root mean square), with the largest misses on wide gaps. Their differences between two substrates under one metal beat predicting none, though for electrons only narrowly without the gaps of over 5 eV, but those between two metals on one substrate didn't: they were 0.44 eV off against 0.38, though 70% of those measured at 0.2 eV or more had the right sign. The works were compared with those of 62 pairs, mostly from liquid drops on ceramics or glass and then raised by 28% (the median by which the solid metals' calculated surface energies exceed their liquids' measured surface tensions), and were 0.76 J/m² too high on average, most of all on nitrides, SiC and diamond, and their differences were worse than predicting none (1.04 against 0.54 J/m²). The dipole is unchecked. Where two metals' barriers were calculated to differ by 0.65 eV or more, the measured difference was typically a third of that, so a ranking of metals is the calculation's, and may not hold in real contacts. The 25 electron barriers that were calculated at 0.6 eV or less, with 1.5 eV or more for holes, were 0.5 eV too low on average. About a fifth of the library was added after this comparison: most of its magnets, ordered alloys and semimetals, every crystal of over 24 atoms, and those with Pr, Nd or a noble gas. Eleven electron barriers with those metals, seven of them Cr's, were then 0.77 eV off, or 0.43 without Cr on BN, which was 2.2 eV too low. Three more were stopped unfinished.", "properties": {"electron barrier": {"bar": "missed, with an error in a change of substrate of 0.63 eV, against a bar of 0.40 and 1.31 for predicting no change", "least_change_taken_as_resolved": "0.65 eV"}, "hole barrier": {"bar": "missed, with an error in a change of substrate of 0.80 eV, against a bar of 0.40 and 1.71 for predicting no change", "least_change_taken_as_resolved": "0.8 eV"}}, "failed": {"a barrier's change between two metals on one substrate": "an error of 0.44 eV, against a bar of 0.40 and 0.38 for predicting no change", "work of separation": "an error in a change of 1.04 J/m², against a bar of 0.45 and 0.54 for predicting no change"}}, "known_limit": "Against measurements of liquid metals on crystals with a gap, this method's works of separation did worse than predicting no change. They are those of ideal, clean faces, and can be many times the measured ones, above all on diamond, SiC and nitrides.", "warnings": ["Nothing tests how far the two crystals would react in time, or whether this interface could be grown. Other faces, endings or oxygen contents can give very different values."], "caution": "Some of these results are doubtful; see the notes after them.", "substrate": {"formula": "ZrS2", "space_group": "P-3m1", "lattice_lengths_A": [3.678, 3.678, 5.856], "face": "(0001)", "cells_in_the_ending": 1, "outer_planes_before_relaxing": "S, Zr at 1.4 Å, S at 2.9 Å", "on_the_relaxed_bare_face": "each element's outermost atom lies at a depth of 0.0 Å for S and 1.4 Å for Zr", "hse06_gap_eV": 1.67, "r2scan_rvv10_gap_without_spin_orbit_coupling_eV": 1.17, "spin_orbit_coupling_included": true, "bare_ionisation_energy_eV": 6.84, "bare_electron_affinity_eV": 5.17}, "film": {"formula": "ScSi", "space_group": "Cmcm", "lattice_lengths_A": [3.986, 9.885, 3.663], "face": "(111)", "cells_in_the_ending": 1, "outer_planes_before_relaxing": "ScSi, ScSi at 0.8 Å, ScSi at 2.7 Å", "on_the_relaxed_bare_face": "each element's outermost atom lies at a depth of 0.0 Å for Si and 0.3 Å for Sc", "note": "The lattice lengths are the unstrained crystal's, and the bare levels the strained film's.", "bare_work_function_eV": 4.15}, "fit": "3 cells of ScSi(111) on 7 of ZrS₂(0001), with [11-2] along [1-100], in 82.0 Å² and 144 atoms; the film is strained by +0.4% and −1.8% in the plane and +0.3% along its normal", "values": {"electron_barrier_eV": 0.24, "hole_barrier_eV": 1.43, "work_of_separation_J_per_m2": 0.82, "shortest_distance_across_A": 2.43, "interface_dipole_eV": -1.26}, "standard_errors": {"electron_barrier_eV": 0.2, "hole_barrier_eV": 0.2, "interface_dipole_eV": 0.2}, "definitions": {"electron_barrier_eV": "The substrate's conduction edge less the Fermi level.", "hole_barrier_eV": "The Fermi level less the substrate's valence edge.", "work_of_separation_J_per_m2": "The energy to part the interface into two relaxed slabs, with the film still strained.", "shortest_distance_across_A": "The shortest distance between an atom of the substrate and one of the film.", "interface_dipole_eV": "How far joining raises the film's levels against the substrate's, from where a common vacuum level puts them.", "standard_errors": "Rough allowances for tied endings, a field in a slab, charge in r²SCAN's bands or a semimetal's gap on the k-mesh. They aren't statistical, and leave out the method's own error."}, "search": ["the learned potential PET-MAD, with D3's dispersion, relaxed 32 placings, and has a work of separation of 0.99 J/m² for this one", "ZrS₂ ends, before relaxing and in one cell of its face, in S, Zr at 1.4 Å, S at 2.9 Å", "ScSi ends, before relaxing and in one cell of its face, in ScSi, ScSi at 0.8 Å, ScSi at 2.7 Å"], "other_endings": [], "bonding": "shortest distance across 2.43 Å (Si–S, the film's atom first); contacts within 1.17 times their covalent radii and 0.7 Å of both atoms' shortest: Si–S 1.2 per nm² at 2.43 Å, Sc–S 8.5 per nm² at 2.53–3.18 Å", "structure": {"cell_A": [[0.0, 6.37, 0.0], [-12.873, -3.185, 0.0], [0.0, 0.0, 48.0]], "symbols": "S Zr S S Zr S S Zr S S Zr S S Zr S S Zr S S Zr S S Zr S S Zr S S Zr S S Zr S S Zr S S Zr S S Zr S S Zr S S Zr S S Zr S S Zr S S Zr S S Zr S S Zr S S Zr S S Zr S S Zr S S Zr S S Zr S S Zr S S Zr S Si Sc Sc Si Si Sc Sc Si Si Sc Sc Si Si Sc Sc Si Si Sc Sc Si Si Sc Sc Si Si Sc Sc Si Si Sc Sc Si Si Sc Sc Si Si Sc Sc Si Si Sc Sc Si Si Sc Sc Si Si Sc Sc Si Si Sc Sc Si Si Sc Sc Si", "substrate_atoms": 84, "positions_from_the_learned_potential_A": [[-9.2, 1.05, 7.03], [-11.04, -0.01, 8.47], [-11.03, 2.12, 9.91], [-9.19, 1.06, 12.83], [-11.03, -0.0, 14.27], [-11.03, 2.12, 15.71], [-9.19, 1.06, 18.68], [-11.03, -0.0, 20.13], [-11.03, 2.12, 21.57], [-9.19, 1.08, 24.52], [-11.0, -0.03, 25.91], [-11.07, 2.15, 27.36], [-5.52, 1.05, 7.03], [-7.36, -0.01, 8.47], [-7.36, 2.12, 9.91], [-5.52, 1.06, 12.83], [-7.36, 0.0, 14.27], [-7.36, 2.12, 15.71], [-5.52, 1.06, 18.68], [-7.36, 0.0, 20.13], [-7.36, 2.12, 21.57], [-5.53, 1.05, 24.44], [-7.34, 0.03, 25.92], [-7.26, 2.15, 27.47], [-7.36, 4.24, 7.03], [-9.2, 3.17, 8.47], [-9.19, -1.07, 9.91], [-7.36, 4.25, 12.83], [-9.19, 3.19, 14.27], [-9.19, -1.06, 15.71], [-7.36, 4.25, 18.68], [-9.19, 3.19, 20.13], [-9.19, -1.06, 21.57], [-7.38, 4.28, 24.47], [-9.13, 3.19, 25.93], [-9.17, -1.04, 27.53], [-1.84, 1.05, 7.03], [-3.68, -0.01, 8.47], [-3.68, 2.12, 9.91], [-1.84, 1.06, 12.83], [-3.68, 0.0, 14.27], [-3.68, 2.12, 15.71], [-1.84, 1.06, 18.68], [-3.68, 0.0, 20.13], [-3.68, 2.12, 21.57], [-1.86, 1.06, 24.42], [-3.69, -0.03, 25.83], [-3.67, 2.11, 27.33], [-3.68, 4.24, 7.03], [-5.52, 3.17, 8.47], [-5.52, -1.07, 9.91], [-3.68, 4.25, 12.83], [-5.52, 3.19, 14.27], [-5.52, -1.06, 15.71], [-3.68, 4.25, 18.68], [-5.52, 3.19, 20.13], [-5.52, -1.06, 21.57], [-3.66, 4.24, 24.42], [-5.53, 3.19, 25.79], [-5.5, -1.09, 27.37], [-11.03, -2.13, 7.03], [-0.0, 6.36, 8.47], [-0.0, 2.12, 9.91], [-11.03, -2.12, 12.83], [0.0, 0.0, 14.27], [0.0, 2.12, 15.71], [-11.03, -2.12, 18.68], [0.0, 0.0, 20.13], [0.0, 2.12, 21.57], [-10.97, -2.12, 24.5], [-0.03, -0.0, 25.79], [-0.03, 2.07, 27.36], [-0.0, 4.24, 7.03], [-1.84, 3.17, 8.47], [-1.84, 5.3, 9.91], [0.0, 4.25, 12.83], [-1.84, 3.19, 14.27], [-1.84, 5.31, 15.71], [0.0, 4.25, 18.68], [-1.84, 3.19, 20.13], [-1.84, 5.31, 21.57], [-12.82, 1.03, 24.45], [-1.82, 3.2, 25.83], [-1.85, 5.31, 27.41], [-6.57, -1.08, 40.97], [-4.03, 4.12, 40.65], [-4.82, 0.94, 40.13], [-6.58, 3.06, 40.11], [-4.95, 3.22, 38.28], [-6.72, -1.08, 38.15], [-7.58, 2.14, 37.57], [-5.09, 1.0, 37.4], [-7.68, 4.42, 35.71], [-5.21, 3.28, 35.56], [-6.04, 0.14, 34.97], [-7.85, 2.19, 34.82], [-6.18, 2.4, 33.09], [-7.96, -1.89, 32.97], [-4.53, 4.49, 32.44], [-6.31, 0.18, 32.2], [-8.93, 3.52, 30.52], [-6.46, 2.42, 30.26], [-2.94, 2.47, 29.76], [-4.7, 4.45, 29.73], [-2.28, 2.1, 40.97], [-12.61, -2.25, 40.65], [-0.53, 4.12, 40.13], [-2.29, -0.12, 40.11], [-0.66, 0.04, 38.28], [-2.43, 2.11, 38.15], [-3.29, 5.33, 37.57], [-0.8, 4.19, 37.4], [-3.39, 1.24, 35.71], [-0.92, 0.1, 35.56], [-1.75, 3.33, 34.97], [-3.56, 5.38, 34.82], [-1.88, 5.59, 33.07], [-3.67, 1.28, 32.94], [-0.23, 1.3, 32.42], [-2.02, 3.36, 32.22], [-4.67, 0.33, 30.46], [-2.13, 5.61, 30.21], [-11.47, 2.42, 29.85], [-0.37, 1.33, 29.61], [-10.86, 2.1, 40.97], [-8.32, 0.94, 40.65], [-9.12, -2.25, 40.13], [-10.87, -0.12, 40.11], [-9.24, 0.04, 38.28], [-11.01, 2.11, 38.15], [-11.87, -1.05, 37.57], [-9.38, -2.18, 37.4], [-11.98, 1.24, 35.71], [-9.5, 0.1, 35.56], [-10.33, 3.33, 34.97], [-12.14, -0.99, 34.82], [-10.46, -0.78, 33.12], [-12.25, 1.29, 32.97], [-8.82, 1.31, 32.49], [-10.58, 3.38, 32.26], [-0.35, 3.52, 30.51], [-10.68, -0.77, 30.31], [-7.23, -0.72, 29.52], [-9.01, 1.26, 29.86]], "relaxed_positions_A": [[-9.2, 1.05, 7.03], [-11.04, -0.01, 8.47], [-11.03, 2.12, 9.91], [-9.19, 1.06, 12.83], [-11.03, 0.0, 14.27], [-11.03, 2.12, 15.71], [-9.19, 1.06, 18.68], [-11.03, 0.0, 20.13], [-11.03, 2.12, 21.57], [-9.15, 1.07, 24.56], [-10.99, -0.03, 25.95], [-11.05, 2.16, 27.39], [-5.52, 1.05, 7.03], [-7.36, -0.01, 8.47], [-7.36, 2.12, 9.91], [-5.52, 1.06, 12.83], [-7.36, 0.0, 14.27], [-7.36, 2.12, 15.71], [-5.52, 1.06, 18.68], [-7.36, 0.0, 20.13], [-7.36, 2.12, 21.57], [-5.52, 1.06, 24.46], [-7.31, 0.02, 26.01], [-7.25, 2.17, 27.51], [-7.36, 4.24, 7.03], [-9.2, 3.17, 8.47], [-9.19, -1.07, 9.91], [-7.36, 4.25, 12.83], [-9.19, 3.19, 14.27], [-9.19, -1.06, 15.71], [-7.36, 4.25, 18.68], [-9.19, 3.19, 20.13], [-9.19, -1.06, 21.57], [-7.36, 4.29, 24.5], [-9.11, 3.19, 25.96], [-9.17, -1.04, 27.56], [-1.84, 1.05, 7.03], [-3.68, -0.01, 8.47], [-3.68, 2.12, 9.91], [-1.84, 1.06, 12.83], [-3.68, 0.0, 14.27], [-3.68, 2.12, 15.71], [-1.84, 1.06, 18.68], [-3.68, 0.0, 20.13], [-3.68, 2.12, 21.57], [-1.86, 1.07, 24.43], [-3.69, -0.02, 25.87], [-3.65, 2.13, 27.38], [-3.68, 4.24, 7.03], [-5.52, 3.17, 8.47], [-5.52, -1.07, 9.91], [-3.68, 4.25, 12.83], [-5.52, 3.19, 14.27], [-5.52, -1.06, 15.71], [-3.68, 4.25, 18.68], [-5.52, 3.19, 20.13], [-5.52, -1.06, 21.57], [-3.65, 4.25, 24.45], [-5.51, 3.19, 25.82], [-5.46, -1.11, 27.42], [-11.03, -2.13, 7.03], [-0.0, 6.36, 8.47], [-0.0, 2.12, 9.91], [-11.03, -2.12, 12.83], [0.0, 0.0, 14.27], [0.0, 2.12, 15.71], [-11.03, -2.12, 18.68], [0.0, 0.0, 20.13], [0.0, 2.12, 21.57], [-10.94, -2.12, 24.5], [-0.02, 0.0, 25.78], [-0.01, 2.06, 27.34], [-0.0, 4.24, 7.03], [-1.84, 3.17, 8.47], [-1.84, 5.3, 9.91], [0.0, 4.25, 12.83], [-1.84, 3.19, 14.27], [-1.84, 5.31, 15.71], [0.0, 4.25, 18.68], [-1.84, 3.19, 20.13], [-1.84, 5.31, 21.57], [-12.8, 1.04, 24.46], [-1.8, 3.19, 25.87], [-1.81, 5.33, 27.43], [-6.6, -1.07, 41.02], [-4.06, 4.13, 40.7], [-4.86, 0.95, 40.18], [-6.61, 3.07, 40.16], [-4.98, 3.24, 38.33], [-6.75, -1.06, 38.2], [-7.61, 2.15, 37.62], [-5.12, 1.02, 37.45], [-7.71, 4.43, 35.76], [-5.24, 3.3, 35.61], [-6.07, 0.15, 35.02], [-7.88, 2.2, 34.87], [-6.2, 2.4, 33.12], [-7.99, -1.91, 33.01], [-4.55, 4.51, 32.46], [-6.34, 0.16, 32.24], [-8.93, 3.51, 30.57], [-6.47, 2.39, 30.28], [-2.94, 2.43, 29.81], [-4.67, 4.48, 29.71], [-2.31, 2.11, 41.02], [-12.64, -2.24, 40.7], [-0.56, 4.14, 40.18], [-2.32, -0.11, 40.16], [-0.69, 0.05, 38.33], [-2.46, 2.12, 38.2], [-3.32, 5.34, 37.62], [-0.83, 4.2, 37.45], [-3.42, 1.25, 35.76], [-0.95, 0.11, 35.61], [-1.78, 3.34, 35.02], [-3.59, 5.39, 34.87], [-1.91, 5.6, 33.11], [-3.7, 1.27, 32.99], [-0.25, 1.32, 32.46], [-2.05, 3.36, 32.26], [-4.66, 0.34, 30.51], [-2.13, 5.59, 30.2], [-11.48, 2.39, 29.88], [-0.36, 1.32, 29.64], [-10.89, 2.11, 41.02], [-8.35, 0.95, 40.7], [-9.15, -2.23, 40.18], [-10.9, -0.11, 40.16], [-9.28, 0.05, 38.33], [-11.04, 2.12, 38.2], [-11.9, -1.03, 37.62], [-9.41, -2.17, 37.45], [-12.01, 1.25, 35.76], [-9.53, 0.11, 35.61], [-10.36, 3.34, 35.02], [-12.17, -0.98, 34.87], [-10.49, -0.78, 33.16], [-12.28, 1.28, 33.02], [-8.83, 1.32, 32.53], [-10.61, 3.37, 32.3], [-0.35, 3.51, 30.54], [-10.68, -0.78, 30.35], [-7.25, -0.75, 29.62], [-9.0, 1.28, 29.89]], "largest_force_eV_per_A": 0.015}, "notes_on_the_results": {"warnings": ["The Fermi level has reached r²SCAN's own conduction band, whose carriers hold it back, so the barriers are less sure. The edges are read just behind the relaxed atoms."]}, "run_times": ["structure search with the learned potential PET-MAD and D3 (144 atoms): 123 s on 16 vCPUs (AMD EPYC).", "r²SCAN+rVV10 potentials and edges of a bulk crystal in our DFT code (3 atoms): 11 s on 16 vCPUs (Intel Xeon).", "HSE06 band edges of a bulk crystal in our DFT code (3 atoms): 8 s on 16 vCPUs (AMD EPYC).", "r²SCAN+rVV10 relaxation of a slab in our DFT code, 3 runs (60 to 144 atoms): 54 to 579 s each on 16 vCPUs (Intel Xeon).", "r²SCAN+rVV10 single point of a slab in our DFT code (144 atoms): 265 s on 60 vCPUs (Intel Xeon).", "r²SCAN+rVV10 single point of a slab in our DFT code, 2 runs (60 to 84 atoms): 81 to 203 s each on 16 vCPUs (Intel Xeon)."]}